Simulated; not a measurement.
{"series": "Ru at the Σ9 (221)[1-10] symmetric tilt boundary of fcc metals", "what_changes": "the host", "about": "These values are gathered from the members' own records, and the series may have further members that aren't given here. A pair of members is compared in the methods that have both. The methods disagree on it if two put it in opposite orders, each by more than any stated margin, and it's otherwise too close to tell if one is within that margin. Signs are counted likewise. A percentage is null where the mean size is within the margin. Agreement between methods doesn't show that they're right.", "quantities": [{"quantity": "segregation energy, in eV: the guest's lowest form at the boundary less its lowest in the bulk, so negative where it's bound", "methods_and_checks": ["r²SCAN relaxations, from a learned potential's search, with the other methods as single points on those structures, scaled to their own lattices. They're at 0 K, with one guest in a small periodic cell. In our tests on 14 cases in metals, twice the area moved the lowest segregation energy by 0.04 eV on average (6% of the mean size, and at most 0.20 eV), and the change in the work of separation by 0.05 eV on average (5% of the mean size, and at most 0.39 eV). Harder searches on other potentials found a form over 0.05 eV lower, in the bulk or at the boundary, in none of 40 random cases, and on the faces in 1 of 40. This sort missed its lab check, of segregation energies in metals. Differences between guests' enthalpies in one metal were off by 0.43 eV, or 139% of their measured size. The median of three of our higher-energy boundaries stood for a polycrystal. Ours is the lowest site's energy at 0 K, while a measurement is made hot, and averages over many sites."], "members": [{"member": "Cu", "r²SCAN": 0.02, "PBEsol": 0.01, "RPBE": 0.03}, {"member": "Rh", "r²SCAN": -0.05, "PBEsol": -0.05, "RPBE": -0.05}, {"member": "Ir", "r²SCAN": -0.06, "PBEsol": -0.05, "RPBE": -0.05}], "agreement": {"margin": 0.05, "all methods": {"on_each_member's_sign": {"agree": 0, "disagree": 0, "too_close_to_tell": 3}, "on_each_pair's_order": {"agree": 2, "disagree": 0, "too_close_to_tell": 1}}, "PBEsol against r²SCAN": {"on_each_member's_sign": {"agree": 0, "disagree": 0, "too_close_to_tell": 3}, "on_each_pair's_order": {"agree": 2, "disagree": 0, "too_close_to_tell": 1}, "mean_difference": 0.0, "mean_absolute_difference_as_percent_of_the_mean_size": null, "mean_absolute_difference_in_changes_between_members_as_percent_of_their_mean_size": 25.0}, "RPBE against r²SCAN": {"on_each_member's_sign": {"agree": 0, "disagree": 0, "too_close_to_tell": 3}, "on_each_pair's_order": {"agree": 2, "disagree": 0, "too_close_to_tell": 1}, "mean_difference": 0.00667, "mean_absolute_difference_as_percent_of_the_mean_size": null, "mean_absolute_difference_in_changes_between_members_as_percent_of_their_mean_size": 12.5}}}, {"quantity": "change in the ideal work of separation, in eV for each guest, when the boundary is parted into two free faces, with the guest in its lowest form on or just under either face", "methods_and_checks": ["r²SCAN relaxations, from a learned potential's search, with the other methods as single points on those structures, scaled to their own lattices. They're at 0 K, with one guest in a small periodic cell. In our tests on 14 cases in metals, twice the area moved the lowest segregation energy by 0.04 eV on average (6% of the mean size, and at most 0.20 eV), and the change in the work of separation by 0.05 eV on average (5% of the mean size, and at most 0.39 eV). Harder searches on other potentials found a form over 0.05 eV lower, in the bulk or at the boundary, in none of 40 random cases, and on the faces in 1 of 40. This sort passed its lab check, of the sign of a guest's effect on cohesion in metals. Most of those measurements are loose, and the size of the change is unchecked."], "members": [{"member": "Cu", "r²SCAN": 0.05, "PBEsol": 0.06, "RPBE": 0.06}, {"member": "Rh", "note": "In r²SCAN, on the faces, the cell without the guest is magnetic, which may be an artefact.", "r²SCAN": -0.05, "PBEsol": -0.05, "RPBE": -0.05}, {"member": "Ir", "r²SCAN": -0.07, "PBEsol": -0.07, "RPBE": -0.07}], "agreement": {"margin": 0.05, "all methods": {"on_each_member's_sign": {"agree": 1, "disagree": 0, "too_close_to_tell": 2}, "on_each_pair's_order": {"agree": 2, "disagree": 0, "too_close_to_tell": 1}}, "PBEsol against r²SCAN": {"on_each_member's_sign": {"agree": 1, "disagree": 0, "too_close_to_tell": 2}, "on_each_pair's_order": {"agree": 2, "disagree": 0, "too_close_to_tell": 1}, "mean_difference": 0.00333, "mean_absolute_difference_as_percent_of_the_mean_size": 5.9, "mean_absolute_difference_in_changes_between_members_as_percent_of_their_mean_size": 8.3}, "RPBE against r²SCAN": {"on_each_member's_sign": {"agree": 1, "disagree": 0, "too_close_to_tell": 2}, "on_each_pair's_order": {"agree": 2, "disagree": 0, "too_close_to_tell": 1}, "mean_difference": 0.00333, "mean_absolute_difference_as_percent_of_the_mean_size": 5.9, "mean_absolute_difference_in_changes_between_members_as_percent_of_their_mean_size": 8.3}}}]}